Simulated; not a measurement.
{"formula": "Zr5Mn4In", "space_group": "P4/mmm", "property": "altermagnetism and spin splitting", "method": {"name": "r²SCAN", "program": "dft", "known_error": "Its classing of a given order agreed with a second analysis for all 137 antiferromagnets in our tests, so it is as sure as the calculated order and structure."}, "notes": ["The remaining notes are on the crystal's structure and ground state.", "r²SCAN can give a metal moments that are too large, or that the real one lacks, and can choose the wrong order.", "r²SCAN's large moments on Mn made several metals' volumes over 5% too large in our tests."], "caution": "The crystal's structure or ground state is in some doubt; see the notes after the results.", "values": {"is_altermagnet": false, "largest_spin_moment_within_a_sphere_μB": 3.76}, "structure": {"cell": {"a": 3.102, "c": 20.471}, "sites": [["Zr", "1a", 0, 0, 0], ["Zr", "2g", 0, 0, 0.1945], ["Zr", "2g", 0, 0, 0.3858], ["Mn", "2h", 0.5, 0.5, 0.0953], ["Mn", "2h", 0.5, 0.5, 0.291], ["In", "1d", 0.5, 0.5, 0.5]], "relaxed_in": "r²SCAN", "starting_structure": "a guess, made by putting other elements into a known structure and scaling its cell"}, "ground_state": {"method": "r²SCAN", "program": "dft", "energy_above_hull_meV_per_atom": 124, "magnetic_order": "antiferromagnetic"}, "notes_on_the_results": {"notes": ["In the calculated order, spins are parallel out to 3.10 Å, and opposed in all of the Mn1–Mn1 pairs at 3.90 Å and in none of the Mn1–Mn2 pairs at 4.01 Å. An element's sites are numbered as they come in the structure. The real crystal's pattern can be another.", "It isn't an altermagnet, since an inversion takes one spin's atoms to the other's, which makes the two spins' bands the same at every k-point. None of the orders that were searched is one.", "The remaining notes are on the crystal's structure and ground state.", "The crystal's relaxation moved far from the starting structure."]}}